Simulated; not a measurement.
{"reaction": "RuOF4 + H2S → Ru(OH)(SH)F4", "what": "Addition in the gas: the H–SH bond of H2S adds across Ru=O, with SH going to Ru.", "about": "One reaction of two uncharged molecules in the gas. The first is a precursor for atomic layer or chemical vapour deposition, a fragment of one or the product of its earlier exchanges, and the other a co-reactant, etchant, by-product or radical that it may meet. Such reactions run where doses overlap, and are only analogues of those on a surface. The reaction was listed by rule, so the same pair may react faster in another way, and its molecules may never have been made. Each is taken as a monomer, though some, such as BH3 and many of Al's, dimerise. Formulas show which atoms are joined, and no multiple bonds.", "method": {"program": "PySCF 2.15.1, in Gaussian basis sets with density fitting. Elements beyond Kr have scalar-relativistic core potentials, and lighter ones no relativity.", "search": "The learned potential OrbMol-v2 searched each molecule's shapes, conformers and spins. It sought the path from random guesses with the bonds half made, and by drawing the free molecules together, and followed each saddle down on both sides. Isomers of one complex are taken to interconvert freely.", "structures": "The lowest few forms of each molecule and the lowest path's saddles were relaxed in ωB97X-D3(BJ), in def2-TZVP with def2-SVP on C and H. So were that path's intermediates, and the reactants' complex and the deepest one where the potential binds them by over 34 kJ/mol, in one whole spin. That functional also gave the harmonic vibrations (by finite differences), the dipoles, the Mayer bond orders and the Hirshfeld charges, whose free atoms are spherical, spin-restricted Hartree–Fock ones.", "energies": "Single points on those structures in def2-TZVPD, with no counterpoise correction. ωB97M-V is the main method, and each molecule has the spin that is lowest in it. Open shells are unrestricted, and so is a singlet saddle, pair's complex or molecule with a partly filled d shell, where ωB97X-D3(BJ) finds that lower. Those states were tested for stability only in that functional, from which the others start. The d⁰ molecules of Cr, Ru and Os were tested too, unless a doubt says otherwise, but are taken as open shells only where all four functionals prefer that by 8 kJ/mol or more, since exact exchange favours it. Other singlet molecules are restricted and untested. r²SCAN has no exact exchange, and usually puts barriers too low. Spin–orbit coupling is left out, but for the levels of free O, OH and halogen atoms, which are from separate first-order PBE0 runs in our DFT code.", "thermal_terms": "Ideal gases at 1 bar, of rigid rotors with unscaled harmonic vibrations, each in one conformer. The entropy of modes under about 100 cm⁻¹ is damped by Grimme's formula. All the methods share these terms.", "rates": "Transition-state theory from the free reactants over each saddle, with Eckart's tunnelling. That is in series with their meeting, as hard spheres 5 Å across, and with the products' parting, by detailed balance with such a meeting (or for a single product, with its falling apart at kT/h). They're forward rates, in the limit of high pressure, with any complex in a steady state. An error of 10 kJ/mol changes one eightfold at 300 °C. The shared entropies' error can be tenfold too, and isn't in the spread."}, "known_errors": ["Against measurements on small molecules, ωB97M-V missed three of our five marks. Its reaction enthalpies are off by 7 kJ/mol on average (8%) in 27 cases with no transition metal, which passed, and by 20 (24%) in 14 with one, which missed. Its 16 rates of abstraction are off threefold on average, which passed. Its 12 other rates are off twentyfold, and their changes between like cases by 106%, which missed. The worst are its only two of transition metals: Ti(NMe2)4 with NH3 is ten million times too slow, for no known reason, and Fe(CO)4 with H2, which changes spin, 20,000 times too fast. Its 20 activation energies are off by 7 kJ/mol (42%), which missed. In that order CCSD(T), which lacks that Ti case, is off by 6%, 16%, elevenfold, eightfold and 21%. Four more cases have no calculated rate. Nearly all the rates are of silanes and germanes, and none is of Mo, W, Ru, Rh or Ir, nor of an exchange between centres, a silylation, an addition to an oxo or a transfer of O.", "In 47 random cases with a rate, most of them small, a separate search from other random starts gave one over ten times higher in 1 (2%), by 300,000 times, and over ten times lower in 2.", "DFT refines only the potential's lowest saddle for a stage, unless that fails. "], "molecules": {"RuOF4": {"spin": "singlet", "other_spins_over_it_kJ_mol": {"triplet": {"ωB97M-V": 39.7, "PW6B95-D3(BJ)": 29.9, "PBE0-D3(BJ)": 22.1, "r²SCAN-D4": 12.0}}, "charges_e": ["Ru +1.00"], "dipole_D": 2.36, "symmetry_number": 4}, "H2S": {"spin": "singlet", "reacting_bonds": ["H–S 1.34 Å, order 0.99"], "dipole_D": 1.16, "symmetry_number": 2}, "Ru(OH)(SH)F4": {"spin": "triplet", "reacting_bonds": ["Ru–S 2.50 Å, order 0.57", "H–O 0.97 Å, order 0.93"], "charges_e": ["Ru +0.84"], "dipole_D": 3.74, "symmetry_number": 1}}, "the_parted_bond_in_the_product": "H–S 4.76 Å, order 0.00", "reaction_enthalpy_at_298_K_kJ_mol": {"ωB97M-V": -40.3, "PW6B95-D3(BJ)": -40.3, "PBE0-D3(BJ)": -53.3, "r²SCAN-D4": -52.6, "range": "13.0 kJ/mol, 28% of their mean size", "signs": "agree"}, "of_which_zero_point_kJ_mol": 5.9, "reaction_entropy_at_298_K_J_mol_K": -102.9, "ωB97M-V_reaction_free_energy_at_1_bar_kJ_mol": {"100 °C": -1.5, "200 °C": 8.9, "300 °C": 19.1, "400 °C": 29.0}, "paths": [{"whole_spin": "singlet", "tries": 192, "path": "The lowest found. A lower one may exist.", "stages": [{"saddle_between": "the reactants' complex and the product, by descents in DFT", "imaginary_mode_cm-1": "1191i", "enthalpy_over_the_free_reactants_at_298_K_kJ_mol": {"ωB97M-V": 141.5, "PW6B95-D3(BJ)": 116.8, "PBE0-D3(BJ)": 103.6, "r²SCAN-D4": 77.0, "range": "64.5 kJ/mol, 59% of their mean size", "signs": "agree"}, "of_which_zero_point_kJ_mol": -1.4, "entropy_at_298_K_J_mol_K": -142.7, "parting": ["H–S 1.73 Å, order 0.41"], "forming": ["Ru–S 2.45 Å, order 0.94", "H–O 1.13 Å, order 0.54"], "charge_on_the_first_reactants_atoms_e": -0.21, "spin_on_them": 0.0, "structure_Å": "Ru 0.00 0.00 0.00; F -0.55 -1.08 1.39; F 0.65 1.03 -1.40; F 1.48 0.45 0.97; F 0.93 -1.41 -0.69; O -1.43 0.97 0.11; S -1.69 -0.99 -1.47; H -1.20 -0.35 -2.55; H -2.13 0.46 -0.62"}]}, {"whole_spin": "triplet", "tries": 216, "path": "The lowest found. A lower one may exist.", "another_search": "Those tries were in two searches, of which the other found no path.", "stages": [{"saddle_between": "the reactants' complex and the product, by descents in DFT", "imaginary_mode_cm-1": "1656i", "enthalpy_over_the_free_reactants_at_298_K_kJ_mol": {"ωB97M-V": 92.7, "PW6B95-D3(BJ)": 78.6, "PBE0-D3(BJ)": 62.6, "r²SCAN-D4": 50.3, "range": "42.4 kJ/mol, 60% of their mean size", "signs": "agree"}, "of_which_zero_point_kJ_mol": -4.3, "entropy_at_298_K_J_mol_K": -130.1, "parting": ["H–S 1.53 Å, order 0.60"], "forming": ["Ru–S 2.48 Å, order 0.71", "H–O 1.29 Å, order 0.33"], "other_bonds_between_the_two": ["O–S 2.46 Å, order 0.16"], "charge_on_the_first_reactants_atoms_e": -0.32, "spin_on_them": 2.32, "structure_Å": "Ru 0.00 0.00 0.00; F -0.23 1.32 -1.28; F -1.47 0.53 0.94; F 0.36 -1.39 1.16; F -0.87 -1.18 -1.12; O 1.37 1.00 0.77; S 2.22 -0.49 -0.99; H 2.39 0.46 0.20; H 2.15 0.52 -1.88"}]}], "rates": {"whole_spin": "triplet", "°C": [100, 200, 300, 400], "log10_rate_constant_cm3_per_molecule_and_s": {"ωB97M-V": [-25.1, -22.6, -20.9, -19.5], "PW6B95-D3(BJ)": [-23.2, -21.1, -19.6, -18.4], "PBE0-D3(BJ)": [-21.0, -19.3, -18.1, -17.2], "r²SCAN-D4": [-19.3, -18.0, -17.0, -16.2], "range": [5.8, 4.6, 3.9, 3.3]}, "ωB97M-V_log10_chance_per_collision": [-15.7, -13.3, -11.6, -10.3], "ωB97M-V_limited_at_300_°C_by": "a saddle", "ωB97M-V_tunnelling_factor_at_the_highest_saddle": [11.0, 3.6, 2.3, 1.8]}, "doubts": ["A single product has to lose its energy in collisions, so at a reactor's low pressure the rate can be far lower, or the product may fall apart in another way.", "Some of these results are doubtful; see the notes after them."], "notes_on_the_results": {"doubts": ["Ru(OH)(SH)F4 mixes spins (⟨S²⟩ is 3.00 in ωB97M-V, for 2), so one determinant describes it poorly, and nothing was projected out.", "The singlet saddle mixes spins (⟨S²⟩ is 0.70 in ωB97M-V, for 0), so one determinant describes it poorly, and nothing was projected out.", "The triplet saddle mixes spins (⟨S²⟩ is 2.85 in ωB97M-V, for 2), so one determinant describes it poorly, and nothing was projected out.", "The rate is the triplet path's, which the reactants in their lowest spins can reach only by a change of spin. That crossing wasn't calculated, and can make it far slower.", "The singlet path, which the reactants enter with no crossing, gives a log10 rate constant of -26.2 at 300 °C in ωB97M-V, which is what would remain if they never crossed on the way in.", "Only one of the two searches found the lowest saddle, and it found no other near it. So this pair's saddles are easily missed, and a far lower one may exist."]}, "run_times": ["search over shapes, conformers and spins, with the learned potential OrbMol-v2, 3 runs (3 to 9 atoms): 6 to 55 s each on 4 vCPUs (AMD EPYC, Intel Xeon).", "ωB97X-D3(BJ) relaxations and vibrations, and single points in four functionals, in PySCF, 2 runs (6 to 9 atoms): 3,253 to 3,621 s each on 16 vCPUs (AMD EPYC, Intel Xeon).", "ωB97X-D3(BJ) relaxations and vibrations, and single points in four functionals, in PySCF (3 atoms): 7 s on 4 vCPUs (Intel Xeon).", "search for a reaction's path, with the learned potential OrbMol-v2, 4 runs (9 atoms): 132 to 324 s each on 16 vCPUs (AMD EPYC, Intel Xeon).", "ωB97X-D3(BJ) saddle search and vibrations, and single points in four functionals, in PySCF, 2 runs (9 atoms): 3,958 to 4,242 s each on 8 vCPUs (AMD EPYC)."]}